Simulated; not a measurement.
{"film": "amorphous In₂O₃", "defect": "one H in an oxygen vacancy", "series": "Single H atoms in oxygen vacancies in amorphous In₂O₃, from site to site", "method": "Plane-wave PAW DFT in our DFT code, at the one k-point (¼, ¼, ¼) and at the film's own fixed lattice. r²SCAN found the structures, with the middle of a smooth cutoff at 330 eV in the searches and then at 540 eV. HSE06, DD-PBE0 and HISS are single points at those structures, at 510 eV. DD-PBE0 has 1/ε∞ = 0.243 of exact exchange, by the film's calculated ε∞, and HISS is a double range-separated hybrid. An even number of electrons was relaxed without spin, and then tested for a lower magnetic state in r²SCAN, but in the hybrids only at saddles with a narrow gap. \"HSE06, relaxed\" is no single point, but has each structure converged again in HSE06. At each charge DFT relaxed starting structures about the site, and for a full shell that stayed there a learned potential proposed more. The lowest form at the site was taken, which needn't be the lowest in the cell. Where hops were searched, it then settled, step by step, into any lower minimum that it reaches with its electrons kept, either over less than 0.2 eV or, if that minimum is no hop away, by a way no higher than its lowest hop. Values are for the settled form unless they say otherwise. Only forms with the H on metal were searched, and a hydroxyl beside trapped electrons may lie lower. Further electrons count as the defect's if a metal within 4.2 Å of the H has a good share of them, so their trap may be a new bond beside it. Some starts at −1 moved metals or an O by 1 to 3 Å to make room for one, and how fast such a form arises is unknown. The learned potential followed up only the first round of those starts, and only where that gave a new or lower form. A hop moves an O or H by over 1.5 Å to another site, or changes what an H is bonded to. It keeps any trapped electrons at every minimum and saddle on its way, and in r²SCAN has a barrier back of at least 0.15 eV. Its barrier is r²SCAN's highest saddle over the start, with no zero-point energy or correction for images. Where it has several, those within 0.1 eV of that one were tested too, and some lower ones, as where its prefactor is large. Its rate adds the waiting time over any of them that lengthens the wait by a quarter or more in some method. An untested one may still be the slowest. A rate is along that one way, and counts no time in any minimum but the start. A hop's end may fall further. A single hop may be undone, so these aren't the activation energies of diffusion. Climbing-image nudged elastic bands (NEBs) ran towards the likeliest neighbouring minima. A saddle was sought at each hump, and any that converged was relaxed down both sides, until saddles, or NEBs with no hump, joined the two ends, or a few rounds had run. The lowest hops found are given, with each sort of end in turn. Rates are from harmonic transition-state theory with quantum modes and no thermal expansion, times Skodje and Truhlar's tunnelling factor for a parabolic barrier. A prefactor is one saddle's rate divided by exp(−barrier/kT), so it includes the zero-point energy, which the barrier leaves out. Every method's rate has r²SCAN's prefactor, in which any other mode within 15 cm⁻¹ of zero counts as 15. The modes are the whole cell's, at the lower cutoff. Structures and charges are r²SCAN's. In, Ga and Zn count as bonded to O within 2.65, 2.35 and 2.5 Å, and to H within 2.45, 2.2 and 2.25. A bond to O is broken or made if it passes that by 0.15 Å on both sides. Coordinates are in Å from the O, the vacant site, the H or the middle of two H.", "film's_making": "The film is modelled by 7 cubic, periodic and stoichiometric cells of 180 atoms, with no surface and no hydrogen of their own. A learned potential cooled each from a melt, at 30 K/ps from 1,900 to 700 K, at no pressure. Most compositions were cooled more slowly, but those like this one then tend to crystallise. 5 more of this film's cells were dropped for beginning to crystallise. r²SCAN relaxed the cells to zero pressure, though a cube keeps a shear stress of about 1 GPa, and aged them: it put a vacancy (neutral, and +2) or a proton at each O, or a hydride beside each metal atom, relaxed, undid that and relaxed again, and kept any form that was over 0.04 eV lower with no O–O or metal–metal bond. A wider search can still find lower ones. A sputtered or ALD film isn't made so, and its structure may differ.", "known_errors": "At 34 sites r²SCAN's search was repeated with twice the effort and another seed. Of their 50 lowest barriers, 37 stayed within 0.05 eV. The rest moved by a median of 24%, and three several-fold, mostly as the defect began in another form. At the full cutoff and with opposite finite differences, 12 hops' r²SCAN prefactors moved by 0.08 of a decade (root mean square; 20%), but the harmonic approximation itself wasn't tested. Converged again in cells eight times as large, in r²SCAN at the lower cutoff, 61 barriers moved by 0.10 eV (root mean square; 12% of their mean), and most where the defect rearranges the film widely. Nine more had saddles whose filled level lay over r²SCAN's conduction edge or within 0.3 eV of it, and at least four of those ionised. Even with their electrons kept at the defect, the nine fell by 25% on average (17% in HSE06 at those structures), and two by over 75%. At the same structures, 31 r²SCAN barriers differed in VASP by 0.05 eV (root mean square; 6%). Against the RPA at the same structures, 36 barriers of defects with H were on average 12% lower in r²SCAN, and 7 to 8% in HSE06 and DD-PBE0, while HISS's scattered by 12%. For 24 of bare vacancies, the root mean square difference was 5% in HSE06 and DD-PBE0, 10% in r²SCAN and 14% in HISS.", "lab_check": "We found no measured barrier or rate that is known to be this defect's, so these values are unchecked. Models of films' anneals and transistors' drift that were built on like calculations have missed their tests against measurements.", "cell": {"atoms": "In72 O108", "side_Å": 13.43, "film's_density_g/cm³": 6.77}, "site": "cell 5, site 125 (In4), an O that was chosen at random, apart from its cell's others", "charges": [{"charge": "+1", "start": {"vacant_O_site_in_the_perfect_film": {"its_metals_(and_how_many_O_each_has)": "In at 2.15 Å (5 O), In at 2.22 Å (6 O), In at 2.25 Å (6 O), In at 2.34 Å (6 O)", "Bader_charge_e": -1.29, "electron's_potential_energy_over_the_mean_at_O_eV": 0.17}, "hydrogen_is": "H on metal", "hydrogen": [{"nearest_O_Å": 2.736, "its_metals": "In at 1.89 Å (5 O), In at 1.98 Å (5 O)", "Bader_charge_e": -0.47}]}, "search": "36 relaxations at neighbouring places, 18 NEBs and 24 saddles", "ionising": "It can give electrons to the conduction band, as it becomes a hydroxyl. In r²SCAN the lowest such way found has its top 1.36 eV over the start. That is only an upper bound, and has no rate, since the band lies well over its true edge at this k-point.", "hops": [{"hop": "H moves among the metals", "saddles_on_the_way": 2, "H_moves_Å": [2.66], "film's_change": {"furthest_move": "O by 2.59 Å", "move_over_0.5_Å": "1 O", "bonds_broken": "2 In–O", "bonds_made": "3 In–O"}, "saddle": {"its_unstable_mode_moves_most": "O", "hydrogen": [{"nearest_O_Å": 2.472, "its_metals": "In at 1.99 Å (6 O), In at 2.02 Å (4 O)", "Bader_charge_e": -0.46}], "moving_O's_metals": "In at 2.06 Å (4 O), In at 2.17 Å (6 O), In at 2.30 Å (6 O)", "atoms_within_3.5_Å_of_the_moving_O_xyz": "O 0.00 0.00 0.00; In 1.55 -0.38 -1.30; In -0.94 -0.05 1.95; In -1.10 1.67 -1.14; H 0.33 0.90 -2.28; O -1.29 1.95 1.20; In -2.13 -1.73 -0.34; O 0.21 -1.74 2.31; O -2.68 0.29 -1.12; In 0.80 2.44 1.47; O 2.10 -2.26 -0.28; O 0.34 3.21 -0.55; O -2.71 -1.24 1.63; O 0.61 1.20 3.18; O 1.03 -2.02 -2.61", "imaginary_wavenumber_cm⁻¹": 141}, "end": {"hydrogen_is": "H on metal", "hydrogen": [{"nearest_O_Å": 2.61, "its_metals": "In at 1.96 Å (5 O), In at 2.08 Å (5 O), In at 2.22 Å (5 O)", "Bader_charge_e": -0.48}]}, "end_over_the_start_eV": {"r²SCAN": 0.03, "HSE06": 0.11, "DD-PBE0": 0.11, "HISS": 0.21}, "barrier_eV": {"r²SCAN": 1.24, "HSE06": 1.28, "DD-PBE0": 1.28, "HISS": 1.4, "HSE06, relaxed": 1.3}, "barrier's_range_across_methods": {"eV": 0.17, "percent_of_their_mean": 13}, "zero-point_change_eV": -0.03, "other_saddles_that_slow_it": [{"over_r²SCAN's_highest_eV": {"r²SCAN": -0.07, "HSE06": -0.03, "DD-PBE0": -0.03, "HISS": 0.02}, "imaginary_wavenumber_cm⁻¹": 234, "zero-point_change_eV": -0.05, "prefactor_THz": {"100 °C": 130.0, "250 °C": 120.0, "400 °C": 120.0}}], "rates": {"100 °C": {"prefactor_THz": 61.0, "log10_of_the_rate_per_second": {"r²SCAN": -3.0, "HSE06": -3.6, "DD-PBE0": -3.6, "HISS": -5.4, "HSE06, relaxed": -3.8}, "range_in_decades": 2.5, "H's_rate_over_D's": 1.1}, "250 °C": {"prefactor_THz": 55.0, "log10_of_the_rate_per_second": {"r²SCAN": 1.8, "HSE06": 1.3, "DD-PBE0": 1.3, "HISS": 0.0, "HSE06, relaxed": 1.2}, "range_in_decades": 1.8, "H's_rate_over_D's": 1.1}, "400 °C": {"prefactor_THz": 52.0, "log10_of_the_rate_per_second": {"r²SCAN": 4.4, "HSE06": 4.0, "DD-PBE0": 4.0, "HISS": 3.0, "HSE06, relaxed": 3.9}, "range_in_decades": 1.4, "H's_rate_over_D's": 1.1}}, "notes": ["At the end, relaxing in HSE06 led to another structure, with a move of 0.6 Å, so that has no value.", "Its rates, and H's over D's (in r²SCAN), count the other saddle given too, while the barrier and the prefactor beside them are those of r²SCAN's highest alone. A height over it is from single points at both saddles, as the search left them, with spin tested only at a narrow gap. Relaxed HSE06 takes HSE06's."]}, {"hop": "H moves among the metals", "saddles_on_the_way": 1, "H_moves_Å": [2.92], "film's_change": {"furthest_move": "In by 0.63 Å", "move_over_0.5_Å": "1 In and 2 O", "bonds_broken": "1 In–O", "bonds_made": "1 In–O"}, "saddle": {"its_unstable_mode_moves_most": "H", "hydrogen": [{"nearest_O_Å": 2.483, "its_metals": "In at 2.06 Å (5 O), In at 2.31 Å (4 O)", "Bader_charge_e": -0.47}], "atoms_within_3.5_Å_of_the_moving_H_xyz": "H 0.00 0.00 0.00; In -0.47 -1.91 -0.61; In -0.97 1.24 -1.70; O -1.69 -0.70 -1.68; O -1.31 2.18 0.22; O 2.61 -0.51 0.49; O 0.79 -2.49 0.93; In -1.58 1.35 2.27; In 1.87 -1.10 2.28; O 1.26 -2.23 -1.94; In 0.54 3.17 0.66", "imaginary_wavenumber_cm⁻¹": 248}, "end": {"hydrogen_is": "H on metal", "hydrogen": [{"nearest_O_Å": 2.552, "its_metals": "In at 1.81 Å (4 O)", "Bader_charge_e": -0.41}]}, "end_over_the_start_eV": {"r²SCAN": 1.26, "HSE06": 1.18, "DD-PBE0": 1.18, "HISS": 1.16, "HSE06, relaxed": 1.19}, "barrier_eV": {"r²SCAN": 1.44, "HSE06": 1.42, "DD-PBE0": 1.43, "HISS": 1.46, "HSE06, relaxed": 1.43}, "barrier's_range_across_methods": {"eV": 0.04, "percent_of_their_mean": 3}, "zero-point_change_eV": -0.04, "rates": {"100 °C": {"prefactor_THz": 21.0, "log10_of_the_rate_per_second": {"r²SCAN": -6.1, "HSE06": -5.9, "DD-PBE0": -5.9, "HISS": -6.4, "HSE06, relaxed": -6.0}, "range_in_decades": 0.6, "H's_rate_over_D's": 1.7}, "250 °C": {"prefactor_THz": 17.0, "log10_of_the_rate_per_second": {"r²SCAN": -0.6, "HSE06": -0.4, "DD-PBE0": -0.5, "HISS": -0.8, "HSE06, relaxed": -0.6}, "range_in_decades": 0.4, "H's_rate_over_D's": 1.5}, "400 °C": {"prefactor_THz": 16.0, "log10_of_the_rate_per_second": {"r²SCAN": 2.4, "HSE06": 2.6, "DD-PBE0": 2.5, "HISS": 2.3, "HSE06, relaxed": 2.5}, "range_in_decades": 0.3, "H's_rate_over_D's": 1.4}}}, {"hop": "from H on metal to a hydroxyl", "saddles_on_the_way": 2, "H_moves_Å": [3.08], "film's_change": {"furthest_move": "O by 0.85 Å", "move_over_0.5_Å": "1 O and 1 In", "bonds_broken": "2 In–O", "bonds_made": "2 In–O"}, "saddle": {"its_unstable_mode_moves_most": "H", "hydrogen": [{"nearest_O_Å": 1.429, "next_O_Å": 2.41, "between_those_O_Å": 3.15, "nearest_O's_metals": "In at 2.18 Å (6 O), In at 2.26 Å (5 O), In at 2.32 Å (6 O), In at 2.40 Å (6 O)", "its_metals": "In at 1.96 Å (5 O), In at 2.13 Å (4 O)", "Bader_charge_e": -0.04}], "atoms_within_3.5_Å_of_the_moving_H_xyz": "H 0.00 0.00 0.00; O -0.28 1.33 0.44; In -1.95 -0.08 -0.17; In 0.93 -1.92 -0.13; O 1.21 -1.12 1.75; In 0.18 1.99 -1.74; In 0.32 0.53 2.62; O 2.05 1.38 -1.07; O -1.82 -0.05 2.14; O -1.63 0.90 -2.21; O 2.05 -1.53 -1.83", "imaginary_wavenumber_cm⁻¹": 1452}, "end": {"hydrogen_is": "a hydroxyl", "hydrogen": [{"nearest_O_Å": 0.999, "next_O_Å": 1.68, "between_those_O_Å": 2.62, "nearest_O's_metals": "In at 2.16 Å (6 O), In at 2.33 Å (6 O), In at 2.37 Å (5 O), In at 2.64 Å (6 O)", "Bader_charge_e": 0.62}], "trapped_electrons": {"of_the_highest_filled_level": "In with 4 O has 18% (and gains 0.53 e), In with 5 O has 17% (and gains 0.47 e)", "closest_of_those_metals": "In–In at 3.02 Å, against 3.65 in the perfect film"}}, "end_over_the_start_eV": {"r²SCAN": -0.21, "HSE06": -0.34, "DD-PBE0": -0.32, "HISS": -0.21, "HSE06, relaxed": -0.35}, "barrier_eV": {"r²SCAN": 1.63, "HSE06": 1.64, "DD-PBE0": 1.65, "HISS": 1.88, "HSE06, relaxed": 1.63}, "barrier's_range_across_methods": {"eV": 0.26, "percent_of_their_mean": 15}, "zero-point_change_eV": -0.05, "rates": {"100 °C": {"prefactor_THz": 590.0, "log10_of_the_rate_per_second": {"r²SCAN": -7.2, "HSE06": -7.4, "DD-PBE0": -7.6, "HISS": -10.6, "HSE06, relaxed": -7.3}, "range_in_decades": 3.5, "H's_rate_over_D's": 5.8}, "250 °C": {"prefactor_THz": 130.0, "log10_of_the_rate_per_second": {"r²SCAN": -1.5, "HSE06": -1.7, "DD-PBE0": -1.8, "HISS": -4.0, "HSE06, relaxed": -1.6}, "range_in_decades": 2.5, "H's_rate_over_D's": 2.2}, "400 °C": {"prefactor_THz": 85.0, "log10_of_the_rate_per_second": {"r²SCAN": 1.8, "HSE06": 1.6, "DD-PBE0": 1.5, "HISS": -0.2, "HSE06, relaxed": 1.7}, "range_in_decades": 1.9, "H's_rate_over_D's": 1.8}}}]}], "note_on_the_runs": "A run of rough relaxations has up to four, with the time of all and the steps of the longest.", "run_times": ["rough r²SCAN relaxations of a search, in our DFT code, 9 runs (180 atoms): 366 to 715 s each on 8 vCPUs (AMD EPYC).", "rough r²SCAN bands, with their saddles and descents, in our DFT code, 18 runs (180 atoms): 149 to 3,322 s each on 8 vCPUs (AMD EPYC).", "r²SCAN saddle search and single point, in our DFT code, 4 runs (180 atoms): 329 to 637 s each on 8 vCPUs (AMD EPYC, Intel Xeon).", "single points in HSE06, DD-PBE0, HISS, with the search for lower states, in our DFT code, 2 runs (180 atoms): 53 to 98 s each on one H100.", "HSE06 saddle search and single point, in our DFT code (180 atoms): 37 s on one H100.", "r²SCAN relaxation and single point, in our DFT code, 3 runs (180 atoms): 323 to 372 s each on 8 vCPUs (AMD EPYC, Intel Xeon).", "HSE06 relaxation and single point, in our DFT code (180 atoms): 35 s on one H100.", "the whole cell's rough r²SCAN force constants, by finite differences, in our DFT code, 3 runs (180 atoms): 231 to 327 s each on one H200.", "the whole cell's rough r²SCAN force constants, by finite differences, in our DFT code, 2 runs (180 atoms): 254 to 256 s each on one H100.", "single points in HSE06, DD-PBE0, HISS, with the search for lower states, in our DFT code, 4 runs (180 atoms): 39 to 102 s each on one H200.", "HSE06 saddle search and single point, in our DFT code, 2 runs (180 atoms): 30 to 39 s each on one H200.", "HSE06 relaxation and single point, in our DFT code, 2 runs (180 atoms): 25 to 30 s each on one H200.", "single points in r²SCAN, HSE06, DD-PBE0, HISS, with the search for lower states, in our DFT code, 2 runs (180 atoms): 52 to 73 s each on one H100."]}